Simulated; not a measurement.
{"material": "Pm-3m LaPd₃(111) on R-3m B(10-11)", "family": "metals on semiconductors and insulators", "design": {"substrate": "B", "film": "LaPd3", "fit": 1}, "method": "One abrupt interface between two stoichiometric slabs in vacuum, at 0 K, with the film strained to the substrate. Indices are on the axes of each space group's standard setting. Each crystal was relaxed beforehand in r²SCAN+rVV10 in VASP. The learned potential PET-MAD ranked its faces and endings, and with D3 chose the arrangement, and but for magnetic metals and some other magnets set the film's thinning and inner displacements and each slab's far face, which DFT holds as they are. r²SCAN+rVV10 in our DFT code (PAW, 480 eV, dipole correction) relaxed up to 6 Å on each side of the interface, and the same atoms of each slab alone, for up to three pairs of endings. The values are those of the pair with the highest work of separation less the cost of its two cuts, which is the potential's. That pair's bare substrate is then looked up in a table, made once beforehand, of the slabs that this library's calculations relaxed for the same cut of that face. The lowest in the same cell and on the same k-mesh is taken, unless one on another mesh, or in a smaller cell that tiles this one, is clearly lower. Any with more paired anions is passed over. The table's slab is run as it stands, in this cell and on this k-mesh, and here it's 0.31 J/m² lower than the search's own. So the work of separation, the substrate's bare levels and the dipole are that slab's. The bare film is the search's own, and may not be its lowest. The field that carries the joined cell's band edges to the interface is still fitted with the search's own slab. Band edges are those of the unstrained bulk crystals in HSE06, plus any spin–orbit shift, lined up by the atoms' potentials in each slab's middle, and followed to the interface along any field there.", "check_against_measurements": {"summary": "The barriers were compared with published measurements on 249 pairs, whatever face was measured and with a pair's two barriers related by its measured gap, and were 0.45 eV off for electrons and 0.53 for holes (root mean square), with the largest misses on wide gaps. Their differences between two substrates under one metal beat predicting none, though for electrons only narrowly without the gaps of over 5 eV, but those between two metals on one substrate didn't: they were 0.44 eV off against 0.38, though 70% of those measured at 0.2 eV or more had the right sign. The works were compared with those of 62 pairs, mostly from liquid drops on ceramics or glass and then raised by 28% (the median by which the solid metals' calculated surface energies exceed their liquids' measured surface tensions), and were 0.76 J/m² too high on average, most of all on nitrides, SiC and diamond, and their differences were worse than predicting none (1.04 against 0.54 J/m²). The dipole is unchecked. Where two metals' barriers were calculated to differ by 0.65 eV or more, the measured difference was typically a third of that, so a ranking of metals is the calculation's, and may not hold in real contacts. The 25 electron barriers that were calculated at 0.6 eV or less, with 1.5 eV or more for holes, were 0.5 eV too low on average. About a fifth of the library was added after this comparison: most of its magnets, ordered alloys and semimetals, every crystal of over 24 atoms, and those with Pr, Nd or a noble gas. Eleven electron barriers with those metals, seven of them Cr's, were then 0.77 eV off, or 0.43 without Cr on BN, which was 2.2 eV too low. Three more were stopped unfinished.", "properties": {"electron barrier": {"bar": "missed, with an error in a change of substrate of 0.63 eV, against a bar of 0.40 and 1.31 for predicting no change", "least_change_taken_as_resolved": "0.65 eV"}, "hole barrier": {"bar": "missed, with an error in a change of substrate of 0.80 eV, against a bar of 0.40 and 1.71 for predicting no change", "least_change_taken_as_resolved": "0.8 eV"}}, "failed": {"a barrier's change between two metals on one substrate": "an error of 0.44 eV, against a bar of 0.40 and 0.38 for predicting no change", "work of separation": "an error in a change of 1.04 J/m², against a bar of 0.45 and 0.54 for predicting no change"}}, "known_limit": "Against measurements of liquid metals on crystals with a gap, this method's works of separation did worse than predicting no change. They are those of ideal, clean faces, and can be many times the measured ones, above all on diamond, SiC and nitrides. Our DFT code often warns that a k-mesh, which is shifted off Γ, lacks the crystal's symmetry. For 107 bulk crystals with that warning, the HSE06 gaps were within 0.1 eV of VASP's. Its effect on the slabs is untested.", "warnings": ["Nothing tests how far the two crystals would react in time, or whether this interface could be grown. Other faces, endings or oxygen contents can give very different values."], "caution": "Some of these results are doubtful; see the notes after them.", "substrate": {"formula": "B", "space_group": "R-3m", "lattice_lengths_A": [4.896, 4.896, 12.508], "face": "(10-11)", "cells_in_the_ending": 1, "outer_planes_before_relaxing": "B₂, B₂ at 0.6 Å, B₄ at 1.5 Å, B₂ at 2.4 Å", "hse06_gap_eV": 2.05, "r2scan_rvv10_gap_without_spin_orbit_coupling_eV": 1.59, "spin_orbit_coupling_included": false, "bare_ionisation_energy_eV": 5.66, "bare_electron_affinity_eV": 3.61}, "film": {"formula": "LaPd3", "space_group": "Pm-3m", "lattice_lengths_A": [4.184, 4.184, 4.184], "face": "(111)", "cells_in_the_ending": 1, "outer_planes_before_relaxing": "LaPd₃, LaPd₃ at 2.4 Å", "on_the_relaxed_bare_face": "each element's outermost atom lies at a depth of 0.0 Å for La and 0.4 Å for Pd", "note": "The lattice lengths are the unstrained crystal's, and the bare levels the strained film's.", "bare_work_function_eV": 3.52}, "fit": "3 cells of LaPd₃(111) on 4 of B(10-11), with [11-2] along [1-210], in 86.2 Å² and 252 atoms; the film is strained by −0.8% and −4.5% in the plane and +2.6% along its normal", "values": {"electron_barrier_eV": 1.65, "hole_barrier_eV": 0.4, "work_of_separation_J_per_m2": 2.69, "shortest_distance_across_A": 2.13, "interface_dipole_eV": -1.74}, "standard_errors": {"electron_barrier_eV": 0.2, "hole_barrier_eV": 0.2, "interface_dipole_eV": 0.2}, "definitions": {"electron_barrier_eV": "The substrate's conduction edge less the Fermi level.", "hole_barrier_eV": "The Fermi level less the substrate's valence edge.", "work_of_separation_J_per_m2": "The energy to part the interface into two relaxed slabs, with the film still strained.", "shortest_distance_across_A": "The shortest distance between an atom of the substrate and one of the film.", "interface_dipole_eV": "How far joining raises the film's levels against the substrate's, from where a common vacuum level puts them.", "standard_errors": "Rough allowances for tied endings, a field in a slab, charge in r²SCAN's bands or a semimetal's gap on the k-mesh. They aren't statistical, and leave out the method's own error."}, "search": ["the learned potential PET-MAD, with D3's dispersion, relaxed 32 placings, and has a work of separation of 3.04 J/m² for this one, against its own bare slabs", "B ends, before relaxing and in one cell of its face, in B₂, B₂ at 0.6 Å, B₄ at 1.5 Å, B₂ at 2.4 Å", "LaPd₃ ends, before relaxing and in one cell of its face, in LaPd₃, LaPd₃ at 2.4 Å"], "other_endings": [], "bonding": "shortest distance across 2.13 Å (Pd–B, the film's atom first); contacts within 1.17 times their covalent radii and 0.7 Å of both atoms' shortest: Pd–B 17.4 per nm² at 2.13–2.61 Å, La–B 7.0 per nm² at 2.66–3.19 Å", "structure": {"cell_A": [[9.792, 0.0, 0.0], [-4.896, 8.805, 0.0], [0.0, 0.0, 40.32]], "symbols": "B B B B B B B B B B B B B B B B B B B B B B B B B B B B B B B B B B B B B B B B B B B B B B B B B B B B B B B B B B B B B B B B B B B B B B B B B B B B B B B B B B B B B B B B B B B B B B B B B B B B B B B B B B B B B B B B B B B B B B B B B B B B B B B B B B B B B B B B B B B B B B B B B B B B B B B B B B B B B B B B B B B B B B B B B B B B B B B B B B B B B B B B B B B B B B B B La Pd Pd Pd La Pd Pd Pd La Pd Pd Pd La Pd Pd Pd La Pd Pd Pd La Pd Pd Pd La Pd Pd Pd La Pd Pd Pd La Pd Pd Pd La Pd Pd Pd La Pd Pd Pd La Pd Pd Pd La Pd Pd Pd La Pd Pd Pd La Pd Pd Pd", "substrate_atoms": 192, "positions_from_the_learned_potential_A": [[2.45, 1.08, 6.76], [2.45, 2.67, 6.81], [0.9, 1.88, 7.2], [-0.9, 1.88, 7.2], [1.56, 0.41, 8.06], [3.34, 0.41, 8.06], [-1.57, 3.31, 8.12], [1.57, 3.31, 8.12], [-1.0, 1.84, 8.99], [1.01, 1.84, 8.99], [2.45, 0.91, 9.47], [2.45, 2.69, 9.56], [0.0, 2.36, 10.59], [0.0, 4.17, 10.69], [-1.44, 3.22, 11.17], [1.44, 3.22, 11.17], [-0.87, 1.75, 12.02], [0.87, 1.75, 12.02], [3.32, 0.25, 12.1], [1.58, 0.25, 12.1], [1.44, 3.18, 12.94], [-1.44, 3.18, 12.94], [0.0, 2.24, 13.45], [-0.0, 4.02, 13.54], [2.45, 3.74, 14.59], [-0.0, 1.12, 14.68], [3.45, 0.18, 15.19], [1.44, 0.18, 15.19], [1.58, 3.11, 16.03], [-1.58, 3.11, 16.03], [0.87, 1.61, 16.11], [-0.87, 1.61, 16.11], [1.44, 0.14, 16.96], [3.45, 0.14, 16.96], [2.44, 3.59, 17.45], [0.0, 1.0, 17.54], [2.44, 0.67, 18.58], [2.43, 2.46, 18.67], [1.02, 1.53, 19.18], [3.9, 1.53, 19.12], [1.59, 0.05, 20.07], [3.32, 0.07, 19.98], [-1.54, 2.95, 20.07], [1.58, 2.96, 20.14], [4.03, 1.48, 20.88], [0.94, 1.49, 20.98], [2.51, 0.65, 21.42], [2.52, 2.33, 21.5], [0.0, 5.48, 6.76], [0.0, 7.08, 6.81], [-1.55, 6.28, 7.2], [-3.35, 6.28, 7.2], [-0.89, 4.81, 8.06], [0.89, 4.81, 8.06], [-4.02, 7.72, 8.12], [-0.87, 7.72, 8.12], [-3.45, 6.24, 8.99], [-1.44, 6.24, 8.99], [-0.0, 5.31, 9.47], [-0.0, 7.1, 9.56], [-2.45, 6.77, 10.59], [-2.45, 8.57, 10.69], [-3.89, 7.62, 11.17], [-1.0, 7.62, 11.17], [-3.32, 6.16, 12.02], [-1.58, 6.16, 12.02], [0.87, 4.65, 12.1], [-0.87, 4.65, 12.1], [-1.0, 7.58, 12.94], [-3.89, 7.58, 12.94], [-2.45, 6.64, 13.45], [-2.45, 8.43, 13.54], [-0.0, 8.14, 14.59], [-2.45, 5.53, 14.68], [1.0, 4.58, 15.19], [-1.0, 4.58, 15.19], [-0.87, 7.52, 16.03], [-4.03, 7.52, 16.03], [-1.58, 6.01, 16.11], [-3.32, 6.01, 16.11], [-1.0, 4.54, 16.96], [1.0, 4.54, 16.96], [0.0, 8.0, 17.44], [-2.45, 5.41, 17.54], [-0.03, 5.07, 18.58], [-0.01, 6.85, 18.65], [-1.47, 5.95, 19.11], [1.4, 5.92, 19.15], [-0.91, 4.48, 20.01], [0.83, 4.45, 20.07], [-4.06, 7.37, 20.13], [-0.89, 7.37, 20.04], [1.49, 5.9, 20.92], [-1.59, 5.93, 20.89], [-0.11, 5.13, 21.35], [0.01, 6.82, 21.49], [7.34, 1.08, 6.76], [7.35, 2.67, 6.81], [5.79, 1.88, 7.2], [4.0, 1.88, 7.2], [6.45, 0.41, 8.06], [8.23, 0.41, 8.06], [3.32, 3.31, 8.12], [6.47, 3.31, 8.12], [3.89, 1.84, 8.99], [5.9, 1.84, 8.99], [7.34, 0.91, 9.47], [7.34, 2.69, 9.56], [4.9, 2.36, 10.59], [4.9, 4.17, 10.69], [3.45, 3.22, 11.17], [6.34, 3.22, 11.17], [4.03, 1.75, 12.02], [5.77, 1.75, 12.02], [8.22, 0.25, 12.1], [6.47, 0.25, 12.1], [6.34, 3.18, 12.94], [3.45, 3.18, 12.94], [4.9, 2.24, 13.45], [4.9, 4.02, 13.54], [7.34, 3.74, 14.59], [4.9, 1.12, 14.68], [8.35, 0.18, 15.19], [6.34, 0.18, 15.19], [6.47, 3.11, 16.03], [3.32, 3.11, 16.03], [5.77, 1.61, 16.11], [4.03, 1.61, 16.11], [6.34, 0.14, 16.96], [8.35, 0.14, 16.96], [7.35, 3.6, 17.44], [4.9, 1.0, 17.55], [7.38, 0.67, 18.57], [7.38, 2.46, 18.66], [5.96, 1.53, 19.15], [8.83, 1.53, 19.14], [6.52, 0.05, 20.03], [8.24, 0.07, 20.02], [3.34, 2.95, 20.05], [6.51, 2.97, 20.08], [8.93, 1.49, 20.94], [5.89, 1.49, 20.88], [7.42, 0.64, 21.43], [7.43, 2.36, 21.47], [4.9, 5.48, 6.76], [4.9, 7.08, 6.81], [3.34, 6.28, 7.2], [1.55, 6.28, 7.2], [4.01, 4.81, 8.06], [5.78, 4.81, 8.06], [0.88, 7.72, 8.12], [4.02, 7.72, 8.12], [1.44, 6.24, 8.99], [3.46, 6.24, 8.99], [4.9, 5.31, 9.47], [4.9, 7.1, 9.56], [2.45, 6.77, 10.59], [2.45, 8.57, 10.69], [1.0, 7.62, 11.17], [3.89, 7.62, 11.17], [1.58, 6.16, 12.02], [3.32, 6.16, 12.02], [5.77, 4.65, 12.1], [4.03, 4.65, 12.1], [3.89, 7.58, 12.94], [1.0, 7.58, 12.94], [2.45, 6.64, 13.45], [2.45, 8.43, 13.54], [4.9, 8.14, 14.59], [2.45, 5.53, 14.68], [5.9, 4.58, 15.19], [3.89, 4.58, 15.19], [4.03, 7.52, 16.03], [0.87, 7.52, 16.03], [3.32, 6.01, 16.11], [1.58, 6.01, 16.11], [3.89, 4.54, 16.96], [5.9, 4.54, 16.96], [4.9, 8.0, 17.44], [2.44, 5.39, 17.54], [4.89, 5.07, 18.56], [4.87, 6.87, 18.66], [3.43, 5.91, 19.11], [6.3, 5.94, 19.16], [4.02, 4.45, 19.98], [5.76, 4.45, 20.0], [0.88, 7.37, 20.05], [3.96, 7.33, 20.05], [6.38, 5.88, 20.93], [3.3, 5.85, 20.89], [4.89, 4.98, 21.42], [4.75, 6.68, 21.41], [-0.59, 7.43, 33.56], [1.86, 3.01, 33.2], [1.86, 0.1, 33.2], [4.29, 1.56, 33.2], [5.95, 1.55, 30.81], [3.52, 0.05, 30.86], [3.52, 3.05, 30.86], [1.04, 7.42, 30.86], [2.69, 1.55, 28.37], [0.24, 5.95, 28.37], [5.14, 0.08, 28.37], [-2.21, 7.42, 28.37], [-0.57, 7.4, 25.8], [1.85, 3.07, 26.04], [1.86, 0.04, 26.04], [4.31, 1.55, 26.07], [5.61, 1.55, 23.55], [-1.06, 8.3, 22.64], [-1.21, 5.63, 23.27], [1.19, 7.21, 23.46], [-0.59, 1.56, 33.56], [-3.04, 5.94, 33.2], [6.76, 3.04, 33.2], [-0.6, 4.49, 33.2], [1.06, 4.49, 30.81], [-1.37, 2.99, 30.86], [-1.37, 5.99, 30.86], [1.04, 1.55, 30.86], [-2.21, 4.49, 28.37], [0.24, 0.08, 28.37], [0.24, 3.02, 28.37], [7.59, 1.55, 28.37], [-0.58, 1.55, 25.85], [-3.0, 5.98, 25.85], [6.76, 3.02, 25.93], [-0.57, 4.46, 25.84], [1.21, 4.16, 23.39], [-1.64, 3.0, 23.39], [8.16, 0.09, 23.38], [2.52, 1.55, 23.86], [4.3, 4.5, 33.56], [6.75, 0.07, 33.2], [1.86, 5.97, 33.2], [4.29, 7.43, 33.2], [-3.84, 7.42, 30.81], [3.52, 5.92, 30.86], [8.42, 0.12, 30.86], [5.93, 4.49, 30.86], [2.69, 7.42, 28.37], [5.14, 3.02, 28.37], [5.14, 5.95, 28.37], [2.69, 4.49, 28.37], [4.33, 4.51, 25.81], [6.76, 0.08, 25.93], [1.9, 5.92, 25.86], [4.33, 7.45, 25.86], [-3.7, 7.78, 23.38], [3.69, 6.27, 23.35], [3.82, 3.61, 22.65], [6.08, 4.71, 23.42]], "relaxed_positions_A": [[2.45, 1.08, 6.76], [2.45, 2.67, 6.81], [0.9, 1.88, 7.2], [-0.9, 1.88, 7.2], [1.56, 0.41, 8.06], [3.34, 0.41, 8.06], [-1.57, 3.31, 8.12], [1.57, 3.31, 8.12], [-1.0, 1.84, 8.99], [1.01, 1.84, 8.99], [2.45, 0.91, 9.47], [2.45, 2.69, 9.56], [0.0, 2.36, 10.59], [0.0, 4.17, 10.69], [-1.44, 3.22, 11.17], [1.44, 3.22, 11.17], [-0.87, 1.75, 12.02], [0.87, 1.75, 12.02], [3.32, 0.25, 12.1], [1.58, 0.25, 12.1], [1.44, 3.18, 12.94], [-1.44, 3.18, 12.94], [0.0, 2.24, 13.45], [0.0, 4.02, 13.54], [2.45, 3.74, 14.59], [0.0, 1.12, 14.68], [3.45, 0.18, 15.19], [1.44, 0.18, 15.19], [1.58, 3.11, 16.03], [-1.58, 3.11, 16.03], [0.87, 1.61, 16.11], [-0.87, 1.61, 16.11], [1.44, 0.14, 16.96], [3.45, 0.14, 16.96], [2.44, 3.6, 17.46], [-0.0, 0.98, 17.55], [2.43, 0.7, 18.6], [2.43, 2.48, 18.7], [1.01, 1.54, 19.21], [3.89, 1.53, 19.16], [1.58, 0.08, 20.09], [3.31, 0.08, 20.02], [-1.54, 2.97, 20.11], [1.57, 2.97, 20.16], [4.01, 1.51, 20.92], [0.93, 1.51, 21.0], [2.48, 0.7, 21.45], [2.49, 2.35, 21.56], [0.0, 5.48, 6.76], [0.0, 7.08, 6.81], [-1.55, 6.28, 7.2], [-3.35, 6.28, 7.2], [-0.89, 4.81, 8.06], [0.89, 4.81, 8.06], [-4.02, 7.72, 8.12], [-0.87, 7.72, 8.12], [-3.45, 6.24, 8.99], [-1.44, 6.24, 8.99], [-0.0, 5.31, 9.47], [-0.0, 7.1, 9.56], [-2.45, 6.77, 10.59], [-2.45, 8.57, 10.69], [-3.89, 7.62, 11.17], [-1.0, 7.62, 11.17], [-3.32, 6.16, 12.02], [-1.58, 6.16, 12.02], [0.87, 4.65, 12.1], [-0.87, 4.65, 12.1], [-1.0, 7.58, 12.94], [-3.89, 7.58, 12.94], [-2.45, 6.64, 13.45], [-2.45, 8.43, 13.54], [0.0, 8.14, 14.59], [-2.45, 5.53, 14.68], [1.0, 4.58, 15.19], [-1.0, 4.58, 15.19], [-0.87, 7.52, 16.03], [-4.03, 7.52, 16.03], [-1.58, 6.01, 16.11], [-3.32, 6.01, 16.11], [-1.0, 4.54, 16.96], [1.0, 4.54, 16.96], [0.0, 8.0, 17.46], [-2.45, 5.39, 17.55], [-0.02, 5.09, 18.6], [-0.0, 6.88, 18.69], [-1.46, 5.96, 19.16], [1.42, 5.93, 19.19], [-0.9, 4.49, 20.04], [0.84, 4.48, 20.09], [-4.05, 7.38, 20.16], [-0.88, 7.38, 20.09], [1.5, 5.93, 20.96], [-1.57, 5.94, 20.93], [-0.1, 5.15, 21.4], [0.03, 6.82, 21.55], [7.34, 1.08, 6.76], [7.35, 2.67, 6.81], [5.79, 1.88, 7.2], [4.0, 1.88, 7.2], [6.45, 0.41, 8.06], [8.23, 0.41, 8.06], [3.32, 3.31, 8.12], [6.47, 3.31, 8.12], [3.89, 1.84, 8.99], [5.9, 1.84, 8.99], [7.34, 0.91, 9.47], [7.34, 2.69, 9.56], [4.9, 2.36, 10.59], [4.9, 4.17, 10.69], [3.45, 3.22, 11.17], [6.34, 3.22, 11.17], [4.03, 1.75, 12.02], [5.77, 1.75, 12.02], [8.22, 0.25, 12.1], [6.47, 0.25, 12.1], [6.34, 3.18, 12.94], [3.45, 3.18, 12.94], [4.9, 2.24, 13.45], [4.9, 4.02, 13.54], [7.34, 3.74, 14.59], [4.9, 1.12, 14.68], [8.35, 0.18, 15.19], [6.34, 0.18, 15.19], [6.47, 3.11, 16.03], [3.32, 3.11, 16.03], [5.77, 1.61, 16.11], [4.03, 1.61, 16.11], [6.34, 0.14, 16.96], [8.35, 0.14, 16.96], [7.35, 3.6, 17.46], [4.9, 0.99, 17.56], [7.37, 0.69, 18.61], [7.37, 2.48, 18.7], [5.94, 1.54, 19.19], [8.81, 1.54, 19.17], [6.51, 0.07, 20.07], [8.23, 0.08, 20.05], [3.34, 2.97, 20.1], [6.5, 2.98, 20.14], [8.92, 1.5, 20.96], [5.87, 1.5, 20.93], [7.41, 0.66, 21.48], [7.44, 2.37, 21.55], [4.9, 5.48, 6.76], [4.9, 7.08, 6.81], [3.34, 6.28, 7.2], [1.55, 6.28, 7.2], [4.01, 4.81, 8.06], [5.78, 4.81, 8.06], [0.88, 7.72, 8.12], [4.02, 7.72, 8.12], [1.44, 6.24, 8.99], [3.46, 6.24, 8.99], [4.9, 5.31, 9.47], [4.9, 7.1, 9.56], [2.45, 6.77, 10.59], [2.45, 8.57, 10.69], [1.0, 7.62, 11.17], [3.89, 7.62, 11.17], [1.58, 6.16, 12.02], [3.32, 6.16, 12.02], [5.77, 4.65, 12.1], [4.03, 4.65, 12.1], [3.89, 7.58, 12.94], [1.0, 7.58, 12.94], [2.45, 6.64, 13.45], [2.45, 8.43, 13.54], [4.9, 8.14, 14.59], [2.45, 5.53, 14.68], [5.9, 4.58, 15.19], [3.89, 4.58, 15.19], [4.03, 7.52, 16.03], [0.87, 7.52, 16.03], [3.32, 6.01, 16.11], [1.58, 6.01, 16.11], [3.89, 4.54, 16.96], [5.9, 4.54, 16.96], [4.9, 8.0, 17.46], [2.45, 5.38, 17.56], [4.91, 5.1, 18.6], [4.9, 6.89, 18.69], [3.45, 5.92, 19.15], [6.32, 5.95, 19.21], [4.03, 4.47, 20.03], [5.77, 4.47, 20.06], [0.88, 7.38, 20.1], [3.98, 7.36, 20.09], [6.38, 5.9, 20.98], [3.32, 5.89, 20.91], [4.9, 5.03, 21.48], [4.77, 6.7, 21.48], [-0.62, 7.5, 33.66], [1.84, 3.07, 33.29], [1.84, 0.17, 33.3], [4.27, 1.62, 33.3], [5.93, 1.62, 30.91], [3.5, 0.12, 30.96], [3.5, 3.12, 30.96], [1.01, 7.49, 30.96], [2.67, 1.62, 28.47], [0.22, 6.02, 28.47], [5.12, 0.15, 28.47], [-2.23, 7.49, 28.47], [-0.59, 7.46, 25.87], [1.83, 3.11, 26.13], [1.83, 0.1, 26.13], [4.31, 1.61, 26.18], [5.56, 1.61, 23.65], [-1.07, 8.37, 22.65], [-1.22, 5.69, 23.37], [1.18, 7.28, 23.56], [-0.62, 1.63, 33.66], [-3.06, 6.01, 33.29], [6.73, 3.1, 33.3], [-0.63, 4.56, 33.3], [1.04, 4.55, 30.91], [-1.4, 3.06, 30.96], [-1.4, 6.05, 30.96], [1.01, 1.62, 30.96], [-2.23, 4.55, 28.47], [0.22, 0.15, 28.47], [0.22, 3.08, 28.47], [7.56, 1.62, 28.47], [-0.6, 1.62, 25.92], [-3.02, 6.06, 25.97], [6.74, 3.09, 26.02], [-0.6, 4.51, 25.92], [1.23, 4.25, 23.52], [-1.66, 3.06, 23.5], [8.15, 0.18, 23.46], [2.5, 1.6, 23.98], [4.28, 4.56, 33.66], [6.73, 0.14, 33.29], [1.84, 6.04, 33.3], [4.27, 7.49, 33.3], [-3.86, 7.49, 30.91], [3.5, 5.99, 30.96], [8.4, 0.18, 30.96], [5.91, 4.55, 30.96], [2.67, 7.49, 28.47], [5.12, 3.08, 28.47], [5.12, 6.02, 28.47], [2.67, 4.55, 28.47], [4.32, 4.57, 25.87], [6.74, 0.13, 26.02], [1.87, 5.96, 26.0], [4.3, 7.53, 25.93], [-3.69, 7.83, 23.5], [3.69, 6.35, 23.43], [3.82, 3.64, 22.7], [6.06, 4.77, 23.54]], "largest_force_eV_per_A": 0.066}, "notes_on_the_results": {"warnings": ["Alone, the slab of B has states deep in its gap, as a face that isn't fully reconstructed does. Its bare levels, the dipole and the work may therefore be far from a real surface's, and so may the line-up where the crystals hardly bond.", "The Fermi level has reached r²SCAN's own valence band, whose carriers hold it back, so the barriers are less sure. The edges are read just behind the relaxed atoms.", "The joined cell has rearranged, moving an atom of Pd in LaPd₃ by 1.5 Å, and another search could end elsewhere.", "Alone, the slab of B has rearranged, moving an atom of B by 1.9 Å. Its bare levels are that slab's, and the work is measured against it.", "The method joins the film to the table's slab again only where under 0.5 J/m² of work is left, so this joined cell is the search's own, and may not be the lowest. A lower one would have a higher work, and could have another line-up and dipole.", "The comparison with measurements had each search's own bare slabs and joined cell, so it doesn't test a work that is found this way."]}, "run_times": ["structure search with the learned potential PET-MAD and D3 (252 atoms): 731 s on 16 vCPUs (AMD EPYC).", "r²SCAN+rVV10 potentials and edges of a bulk crystal in our DFT code (12 atoms): 4 s on 16 vCPUs (AMD EPYC).", "HSE06 band edges of a bulk crystal in our DFT code (12 atoms): 7 s on 16 vCPUs (Intel Xeon).", "r²SCAN+rVV10 relaxation of a slab in our DFT code, 3 runs (60 to 252 atoms): 61 to 533 s each on 16 vCPUs (AMD EPYC).", "r²SCAN+rVV10 single point of a slab in our DFT code, 3 runs (60 to 252 atoms): 93 to 501 s each on 16 vCPUs (AMD EPYC, Intel Xeon).", "r²SCAN+rVV10 single point of the table's slab in our DFT code (192 atoms): 206 s on 16 vCPUs (Intel Xeon).", "HSE06 band edges of B, at listed points and over the zone, in our DFT code (12 atoms): 10 s on 16 vCPUs (AMD EPYC)."]}